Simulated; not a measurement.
{"formula": "Y3Pd7Ag2", "space_group": "R-3m", "property": "plasma frequency and Fermi velocity", "method": {"name": "r²SCAN", "program": "The DFT code and BoltzTraP2 26.3.1", "known_error": "In our tests on 28 metals, its plasma frequencies missed the measured ones by 13% in the median and were mostly too high, most of all in the magnets Fe and FeSn, at 1.7 and 2.6 times the measured."}, "notes": ["BoltzTraP2 interpolated the bands from 663 irreducible k-points. The sums over the Fermi surface are at 300 K, without spin–orbit coupling. The plasma frequency is Drude's, unscreened. All electrons are taken to have one mean free path λ, which isn't calculated. Correlations that make electrons heavier are left out."], "structure": {"cell": {"a": 5.41, "c": 26.435}, "sites": [["Y", "3a", 0, 0, 0], ["Y", "6c", 0, 0, 0.1382], ["Pd", "3b", 0, 0, 0.5], ["Pd", "18h", 0.1645, 0.8355, 0.2474], ["Ag", "6c", 0, 0, 0.3338]], "relaxed_in": "r²SCAN", "starting_structure": "a guess, made by putting other elements into a known structure and scaling its cell"}, "values": {"plasma_frequency_eV": 3.06, "rms_fermi_velocity_1e5_m_per_s": 4.06, "resistivity_times_mean_free_path_1e-16_ohm_m2": 23.1, "lowest_plasma_frequency_eV": 2.89, "highest_plasma_frequency_eV": 3.37, "resistivity_times_mean_free_path_along_best_axis_1e-16_ohm_m2": 18.9, "resistivity_times_mean_free_path_along_worst_axis_1e-16_ohm_m2": 26.0}, "ground_state": {"method": "r²SCAN", "program": "dft", "energy_above_hull_meV_per_atom": 153, "magnetic_order": "none"}, "notes_on_the_results": {"notes": ["The plasma frequency is 2.89 eV in the ab plane and 3.37 along c, with a root mean square of 3.06. On their own k-mesh, these sums have 0.40 states per eV and atom at the Fermi level.", "The resistivity times λ is 26.0 × 10⁻¹⁶ Ω m² in the ab plane and 18.9 along c, with a harmonic mean of 23.1."]}, "run_times": {"this_property": ["r²SCAN single point with band energies (12 atoms, 242 k-points, bands at 48 k-points): 22 s on 4 vCPUs (AMD EPYC).", "r²SCAN single point with band energies, 6 runs (12 atoms, 242 k-points): from 8 s (bands at 98 k-points) to 35 s (bands at 663 k-points) on 16 vCPUs (AMD EPYC), summing to 2.1 min.", "BoltzTraP2, band interpolation and Boltzmann transport, 4 runs (12 atoms): from 3 s (8 bands, 48 irreducible k-points) to 7 s (8 bands, 663 irreducible k-points) on 4 vCPUs (AMD EPYC), summing to 20 s.", "Together these used 37 vCPU-minutes."]}}